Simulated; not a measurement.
{"formula": "Sc2Ir3Al9", "space_group": "C2/c", "property": "orbital make-up of the electronic states", "method": {"name": "r²SCAN, with Löwdin's projections of the states", "program": "our DFT code", "known_error": "In our tests on 61 crystals, our DFT code and VASP agreed within 0.05 eV on a centre and 1 point on a share nine times in ten, but another choice of orbitals often changes a share by 10 to 60% of itself, and typically moves a centre by 0.1 eV, or by 0.3 for an early metal's d and 0.7 for a metal's p."}, "notes": ["Our DFT code projects the states on free atoms' orbitals, made orthogonal by Löwdin's method, and our own script averages over energy, so counts and shares are approximate.", "A shell's centre is the mean energy of the middle 80% of its filled states, over all its element's atoms, and its marks are the means around their 10% and 90% points. Its count includes its share of the bonds, so a formally empty shell has one too.", "Energies are from the Fermi level, and states are counted down to −12 eV, or −17 for Sc 3d and Al 3p. A shell may have gaps between its marks, so its centre is a mean and needn't be a level. Weight in a distant band can pull a mark far out, and the centre too.", "Densities of states are of both spins, and are converged to about 5%, except beside narrow peaks and in dips. Those at the Fermi level are averaged over about 0.1 eV, so beside a steep edge they take in its tail.", "The rest of the states lies in shells that aren't named, such as most elements' outer s, or in no orbital, as between the atoms. Most metals' empty p shells aren't projected on, so their neighbours' counts and shares take in part of that weight.", "The d shell of Sc is wide enough to take in part of the neighbours' states, so its weight in the filled states and at the Fermi level can be too high.", "These states are calculated without spin–orbit coupling, which would split Ir 5d."], "structure": {"cell": {"a": 12.896, "b": 7.428, "c": 10.215, "beta": 114.67}, "sites": [["Sc", "8f", 0.1687, 0.0833, 0.2497], ["Ir", "4c", 0.25, 0.25, 0], ["Ir", "8f", 0.0861, 0.2414, 0.5], ["Al", "4e", 0, 0.3675, 0.25], ["Al", "8f", 0.0583, 0.0818, 0.9243], ["Al", "8f", 0.1038, 0.4152, 0.0601], ["Al", "8f", 0.1061, 0.3129, 0.7481], ["Al", "8f", 0.2258, 0.4157, 0.426]], "relaxed_in": "r²SCAN", "starting_structure": "a guess, made by putting other elements into a known structure and scaling its cell"}, "values": {"filled_shells": {"Sc 3d": {"electrons_per_atom": 2.0, "centre_eV": -1.86, "lower_mark_eV": -5.5, "upper_mark_eV": -0.3}, "Ir 5d": {"electrons_per_atom": 8.2, "centre_eV": -3.36, "lower_mark_eV": -5.3, "upper_mark_eV": -1.5}, "Al 3p": {"electrons_per_atom": 2.2, "centre_eV": -3.75, "lower_mark_eV": -7.9, "upper_mark_eV": -0.7}}, "states_at_the_fermi_level_per_eV_per_atom": 0.33, "mean_states_per_eV_per_atom_in_ranges_from_the_fermi_level": {"−1.5 to 0 eV": 0.5, "−0.3 to 0 eV": 0.37, "0 to 0.3 eV": 0.25, "0 to 1.5 eV": 0.23}, "shares_at_the_fermi_level_percent": {"Al 3p": 41, "Sc 3d": 31, "Ir 5d": 17, "the rest": 12}, "states_at_the_fermi_level_per_eV_per_atom_of_its_element": {"Sc 3d": 0.7, "Ir 5d": 0.26, "Al 3p": 0.21}}, "ground_state": {"method": "r²SCAN", "program": "our DFT code", "energy_above_hull_meV_per_atom": 0, "magnetic_order": "none"}, "notes_on_the_results": {"notes": ["Within 1.5 eV of the Fermi level the density of states, per eV and atom and averaged over about 0.1 eV, is highest (0.67) at +1.40 eV. Within 1.5 eV of the Fermi level it is lowest (0.040) at +0.95 eV."]}, "run_times": {"this_property": ["Our DFT code, r²SCAN single point with density of states (28 atoms, 144 k-points, 847-point k-mesh for the density of states): 3.2 min on 16 vCPUs (Intel Xeon)."]}}